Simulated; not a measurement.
{"series": "Ideal strengths of zinc-blende ZnS", "what_changes": "the load", "about": "These values are gathered from the members' own records, and the series may have further members that aren't given here. A pair of members is compared in the methods that have both. The methods disagree on it if two put it in opposite orders, each by more than any stated margin, and it's otherwise too close to tell if one is within that margin. Signs are counted likewise. A percentage is null where the mean size is within the margin. Agreement between methods doesn't show that they're right.", "quantities": [{"quantity": "the peak stress, in GPa", "methods_and_checks": [{"for": ["tension along [1 0 0]", "tension along [1 1 0]", "tension along [1 1 1]"], "about": "The ideal strength is the first peak of the true stress against the engineering strain, along a path that keeps the cell's periodicity and the symmetry that the load leaves. It is an upper bound for a crystal with no defects, and real ones usually fail far below it. Each functional followed its own path in VASP 6.6.1 (a patched build), but any value of HSE06's is an estimate from a single point. On the cases calculated so far, the main method missed its check against published measurements, most of them taken from abstracts or at second hand: the limit in tension should be at least the strength of the best whiskers, nanowires and sheets, and was 2.4 times that at the median of 31 axes. But it was over 10% below in 5, mostly fcc metals along [1 1 0], whose measurements are themselves doubtful. Over all, the order was right in 84% of the pairs whose measurements differ by over 30%."}, {"for": ["shear on (1 1 1) along [-1 -1 2]", "shear on (1 1 1) along [1 -1 0]", "shear on (1 1 1) along [1 1 -2]"], "about": "The ideal strength is the first peak of the true stress against the engineering strain, along a path that keeps the cell's periodicity and the symmetry that the load leaves. It is an upper bound for a crystal with no defects, and real ones usually fail far below it. Each functional followed its own path in VASP 6.6.1 (a patched build), but any value of HSE06's is an estimate from a single point. On the cases calculated so far, the main method missed its check against published measurements, most of them taken from abstracts or at second hand: a crystal's lowest limit in shear differed from the stress at an indenter's first pop-in by 38% (1.9 GPa) at the median of 22 crystals, and was the higher in 12, and the order was right in 83% of the pairs whose measurements differ by over 30%."}], "members": [{"member": "tension along [1 0 0]", "note": "In r²SCAN the path becomes unstable at about 30.8% strain and 24.6 GPa, which is 76% of its highest stress, by a soft phonon at q = (0, 1, 0). Beyond that the crystal would leave this path. It may fail there, or turn into a less symmetric form that carries more, which wasn't followed.", "r2SCAN": 32.2, "PBEsol": 30.2, "RPBE": 25.0, "HSE06": 32.4}, {"member": "tension along [1 1 0]", "r2SCAN": 11.9, "PBEsol": 11.8, "RPBE": 9.74, "HSE06": 12.1}, {"member": "tension along [1 1 1]", "r2SCAN": 13.0, "PBEsol": 13.3, "RPBE": 8.62, "HSE06": 12.0}, {"member": "shear on (1 1 1) along [-1 -1 2]", "note": "In r²SCAN the path becomes unstable at about 28.1% strain and 9.4 GPa, which is 89% of its highest stress, by a long elastic wave that runs along about (-0.4, 0, 0.9) in x, y and z and moves the atoms along (0, 1, 0). Beyond that the crystal would leave this path. It may fail there, or turn into a less symmetric form that carries more, which wasn't followed.", "r2SCAN": 10.5, "PBEsol": 10.3, "RPBE": 8.22, "HSE06": 10.2}, {"member": "shear on (1 1 1) along [1 -1 0]", "r2SCAN": 6.13, "PBEsol": 5.72, "RPBE": 5.73, "HSE06": 6.14}, {"member": "shear on (1 1 1) along [1 1 -2]", "note": "The peak is far out, so a distortion that the path forbids may well set in much earlier.", "r2SCAN": 6.09, "PBEsol": 5.5, "RPBE": 5.7, "HSE06": 6.12}], "agreement": {"margin": 0.2, "all methods": {"on_each_member's_sign": {"agree": 6, "disagree": 0}, "on_each_pair's_order": {"agree": 13, "disagree": 1, "too_close_to_tell": 1}}, "PBEsol against r2SCAN": {"on_each_member's_sign": {"agree": 6, "disagree": 0}, "on_each_pair's_order": {"agree": 14, "disagree": 0, "too_close_to_tell": 1}, "mean_difference": -0.5, "mean_absolute_difference_as_percent_of_the_mean_size": 4.5, "mean_absolute_difference_in_changes_between_members_as_percent_of_their_mean_size": 8.6}, "RPBE against r2SCAN": {"on_each_member's_sign": {"agree": 6, "disagree": 0}, "on_each_pair's_order": {"agree": 13, "disagree": 1, "too_close_to_tell": 1}, "mean_difference": -2.8, "mean_absolute_difference_as_percent_of_the_mean_size": 21.1, "mean_absolute_difference_in_changes_between_members_as_percent_of_their_mean_size": 30.2}, "HSE06 against r2SCAN": {"on_each_member's_sign": {"agree": 6, "disagree": 0}, "on_each_pair's_order": {"agree": 13, "disagree": 0, "too_close_to_tell": 2}, "mean_difference": -0.143, "mean_absolute_difference_as_percent_of_the_mean_size": 2.2, "mean_absolute_difference_in_changes_between_members_as_percent_of_their_mean_size": 4.9}}}, {"quantity": "the strain at the peak, in per cent", "methods_and_checks": [{"for": ["tension along [1 0 0]", "tension along [1 1 0]", "tension along [1 1 1]"], "about": "The ideal strength is the first peak of the true stress against the engineering strain, along a path that keeps the cell's periodicity and the symmetry that the load leaves. It is an upper bound for a crystal with no defects, and real ones usually fail far below it. Each functional followed its own path in VASP 6.6.1 (a patched build), but any value of HSE06's is an estimate from a single point. On the cases calculated so far, the main method missed its check against published measurements, most of them taken from abstracts or at second hand: the limit in tension should be at least the strength of the best whiskers, nanowires and sheets, and was 2.4 times that at the median of 31 axes. But it was over 10% below in 5, mostly fcc metals along [1 1 0], whose measurements are themselves doubtful. Over all, the order was right in 84% of the pairs whose measurements differ by over 30%."}, {"for": ["shear on (1 1 1) along [-1 -1 2]", "shear on (1 1 1) along [1 -1 0]", "shear on (1 1 1) along [1 1 -2]"], "about": "The ideal strength is the first peak of the true stress against the engineering strain, along a path that keeps the cell's periodicity and the symmetry that the load leaves. It is an upper bound for a crystal with no defects, and real ones usually fail far below it. Each functional followed its own path in VASP 6.6.1 (a patched build), but any value of HSE06's is an estimate from a single point. On the cases calculated so far, the main method missed its check against published measurements, most of them taken from abstracts or at second hand: a crystal's lowest limit in shear differed from the stress at an indenter's first pop-in by 38% (1.9 GPa) at the median of 22 crystals, and was the higher in 12, and the order was right in 83% of the pairs whose measurements differ by over 30%."}], "members": [{"member": "tension along [1 0 0]", "note": "In r²SCAN the path becomes unstable at about 30.8% strain and 24.6 GPa, which is 76% of its highest stress, by a soft phonon at q = (0, 1, 0). Beyond that the crystal would leave this path. It may fail there, or turn into a less symmetric form that carries more, which wasn't followed.", "r2SCAN": 50.0, "PBEsol": 47.5, "RPBE": 50.0}, {"member": "tension along [1 1 0]", "r2SCAN": 27.5, "PBEsol": 25.0, "RPBE": 25.0}, {"member": "tension along [1 1 1]", "r2SCAN": 13.8, "PBEsol": 15.0, "RPBE": 11.2}, {"member": "shear on (1 1 1) along [-1 -1 2]", "note": "In r²SCAN the path becomes unstable at about 28.1% strain and 9.4 GPa, which is 89% of its highest stress, by a long elastic wave that runs along about (-0.4, 0, 0.9) in x, y and z and moves the atoms along (0, 1, 0). Beyond that the crystal would leave this path. It may fail there, or turn into a less symmetric form that carries more, which wasn't followed.", "r2SCAN": 35.0, "PBEsol": 35.0, "RPBE": 31.5}, {"member": "shear on (1 1 1) along [1 -1 0]", "r2SCAN": 38.5, "PBEsol": 38.5, "RPBE": 38.5}, {"member": "shear on (1 1 1) along [1 1 -2]", "note": "The peak is far out, so a distortion that the path forbids may well set in much earlier.", "r2SCAN": 52.5, "PBEsol": 50.9, "RPBE": 52.5}], "agreement": {"margin": 2.0, "all methods": {"on_each_member's_sign": {"agree": 6, "disagree": 0}, "on_each_pair's_order": {"agree": 15, "disagree": 0}}, "PBEsol against r2SCAN": {"on_each_member's_sign": {"agree": 6, "disagree": 0}, "on_each_pair's_order": {"agree": 15, "disagree": 0}, "mean_difference": -0.9, "mean_absolute_difference_as_percent_of_the_mean_size": 3.6, "mean_absolute_difference_in_changes_between_members_as_percent_of_their_mean_size": 10.4}, "RPBE against r2SCAN": {"on_each_member's_sign": {"agree": 6, "disagree": 0}, "on_each_pair's_order": {"agree": 15, "disagree": 0}, "mean_difference": -1.43, "mean_absolute_difference_as_percent_of_the_mean_size": 4.0, "mean_absolute_difference_in_changes_between_members_as_percent_of_their_mean_size": 10.5}}}]}